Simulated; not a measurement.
{"reaction": "Ti(CH3)3Br + Al(CH3)3 → Ti(CH3)4 + Al(CH3)2Br", "what": "Exchange of ligands in the gas: Br on Ti changes places with CH3 on the Al of Al(CH3)3.", "about": "One reaction of two uncharged molecules in the gas. The first is a precursor for atomic layer or chemical vapour deposition, a fragment of one or the product of its earlier exchanges, and the other a co-reactant, etchant, by-product or radical that it may meet. Such reactions run where doses overlap, and are only analogues of those on a surface. The reaction was listed by rule, so the same pair may react faster in another way, and its molecules may never have been made. Each is taken as a monomer, though some, such as BH3 and many of Al's, dimerise. Formulas show which atoms are joined, and no multiple bonds.", "method": {"program": "PySCF 2.15.1, in Gaussian basis sets with density fitting. Elements beyond Kr have scalar-relativistic core potentials, and lighter ones no relativity.", "search": "The learned potential OrbMol-v2 searched each molecule's shapes, conformers and spins. It sought the path from random guesses with the bonds half made, and by drawing the free molecules together, and followed each saddle down on both sides. Isomers of one complex are taken to interconvert freely.", "structures": "The lowest few forms of each molecule and the lowest path's saddles were relaxed in ωB97X-D3(BJ), in def2-TZVP with def2-SVP on C and H. So were that path's intermediates, and the reactants' complex and the deepest one where the potential binds them by over 34 kJ/mol, in one whole spin. That functional also gave the harmonic vibrations (by finite differences), the dipoles, the Mayer bond orders and the Hirshfeld charges, whose free atoms are spherical, spin-restricted Hartree–Fock ones.", "energies": "Single points on those structures in def2-TZVPD, with no counterpoise correction. ωB97M-V is the main method, and each molecule has the spin that is lowest in it. Open shells are unrestricted, and so is a singlet saddle, pair's complex or molecule with a partly filled d shell, where ωB97X-D3(BJ) finds that lower. Those states were tested for stability only in that functional, from which the others start. The d⁰ molecules of Cr, Ru and Os were tested too, unless a doubt says otherwise, but are taken as open shells only where all four functionals prefer that by 8 kJ/mol or more, since exact exchange favours it. Other singlet molecules are restricted and untested. r²SCAN has no exact exchange, and usually puts barriers too low. Spin–orbit coupling is left out, but for the levels of free O, OH and halogen atoms, which are from separate first-order PBE0 runs in our DFT code.", "CCSD(T)": "On restricted Hartree–Fock orbitals with a frozen core, in def2-TZVPP, plus MP2's change on going to def2-QZVPP. It isn't extrapolated to a complete basis. Transition metals' outer s and p shells, and the d shells of Ga to Br and In to I, are correlated in these valence bases with no counterpoise correction, which overbinds their saddles and complexes (by up to 26 kJ/mol, or 39%, in a few tests in MP2).", "thermal_terms": "Ideal gases at 1 bar, of rigid rotors with unscaled harmonic vibrations, each in one conformer. The entropy of modes under about 100 cm⁻¹ is damped by Grimme's formula. All the methods share these terms.", "rates": "Transition-state theory from the free reactants over each saddle, with Eckart's tunnelling. That is in series with their meeting, as hard spheres 5 Å across, and with the products' parting, by detailed balance with such a meeting (or for a single product, with its falling apart at kT/h). They're forward rates, in the limit of high pressure, with any complex in a steady state. An error of 10 kJ/mol changes one eightfold at 300 °C. The shared entropies' error can be tenfold too, and isn't in the spread."}, "known_errors": ["Against measurements on small molecules, ωB97M-V missed three of our five marks. Its reaction enthalpies are off by 7 kJ/mol on average (8%) in 27 cases with no transition metal, which passed, and by 20 (24%) in 14 with one, which missed. Its 16 rates of abstraction are off threefold on average, which passed. Its 12 other rates are off twentyfold, and their changes between like cases by 106%, which missed. The worst are its only two of transition metals: Ti(NMe2)4 with NH3 is ten million times too slow, for no known reason, and Fe(CO)4 with H2, which changes spin, 20,000 times too fast. Its 20 activation energies are off by 7 kJ/mol (42%), which missed. In that order CCSD(T), which lacks that Ti case, is off by 6%, 16%, elevenfold, eightfold and 21%. Four more cases have no calculated rate. Nearly all the rates are of silanes and germanes, and none is of Mo, W, Ru, Rh or Ir, nor of an exchange between centres, a silylation, an addition to an oxo or a transfer of O.", "In 47 random cases with a rate, most of them small, a separate search from other random starts gave one over ten times higher in 1 (2%), by 300,000 times, and over ten times lower in 2.", "DFT refines only the potential's lowest saddle for a stage, unless that fails. "], "molecules": {"Ti(CH3)3Br": {"spin": "singlet", "reacting_bonds": ["Ti–Br 2.36 Å, order 1.03"], "dipole_D": 2.21, "symmetry_number": 3}, "Al(CH3)3": {"spin": "singlet", "reacting_bonds": ["Al–C 1.96 Å, order 1.05"], "dipole_D": 0.01, "symmetry_number": 6}, "Ti(CH3)4": {"spin": "singlet", "reacting_bonds": ["Ti–C 2.06 Å, order 1.09"], "dipole_D": 0.0, "symmetry_number": 12}, "Al(CH3)2Br": {"spin": "singlet", "reacting_bonds": ["Al–Br 2.27 Å, order 1.12"], "charges_e": ["Al +0.55"], "dipole_D": 2.3, "symmetry_number": 2}}, "reaction_enthalpy_at_298_K_kJ_mol": {"ωB97M-V": 29.4, "PW6B95-D3(BJ)": 32.8, "PBE0-D3(BJ)": 31.4, "r²SCAN-D4": 32.6, "CCSD(T)": 36.0, "range": "6.6 kJ/mol, 20% of their mean size", "signs": "agree"}, "of_which_zero_point_kJ_mol": -2.6, "reaction_entropy_at_298_K_J_mol_K": -1.1, "ωB97M-V_reaction_free_energy_at_1_bar_kJ_mol": {"100 °C": 29.7, "200 °C": 29.7, "300 °C": 29.5, "400 °C": 29.4}, "paths": [{"whole_spin": "singlet", "tries": 64, "path": "The lowest found. A lower one may exist.", "stages": [{"no_barrier": "On the potential the free products can fall together into the reactants' complex with no barrier. ωB97X-D3(BJ) single points at 24 places on that approach, from +4 to -109 kJ/mol over those molecules in their lowest spins, show none over 4 kJ/mol, though one between two of them wouldn't show, and that functional and basis tend to bind more than ωB97M-V does."}], "lowest_complexes_found": [{"what": "an intermediate with both the old and the new bonds, off the path that was found", "enthalpy_over_the_free_reactants_at_298_K_kJ_mol": {"ωB97M-V": -29.0, "PW6B95-D3(BJ)": -38.3, "PBE0-D3(BJ)": -29.5, "r²SCAN-D4": -21.0, "range": "17.3 kJ/mol, 59% of their mean size", "signs": "agree"}, "entropy_at_298_K_J_mol_K": -202.5, "parting": ["Ti–Br 2.66 Å, order 0.55", "Al–C 2.04 Å, order 0.74"], "forming": ["Ti–C 2.48 Å, order 0.43", "Al–Br 2.44 Å, order 0.58"], "other_bonds_between_the_two": ["Ti–Al 2.78 Å, order 0.17", "Ti–C 2.87 Å, order 0.17"], "charge_on_the_first_reactants_atoms_e": -0.01}]}], "rates": {"no_saddle": "The methods enter only by the reaction's free energy, so their agreement says nothing of the rate's error.", "°C": [100, 200, 300, 400], "log10_rate_constant_cm3_per_molecule_and_s": {"ωB97M-V": [-13.7, -12.8, -12.1, -11.7], "PW6B95-D3(BJ)": [-14.2, -13.1, -12.5, -12.0], "PBE0-D3(BJ)": [-14.0, -13.0, -12.3, -11.9], "r²SCAN-D4": [-14.2, -13.1, -12.4, -11.9], "CCSD(T)": [-14.6, -13.5, -12.8, -12.2], "range": [0.9, 0.7, 0.7, 0.5]}, "ωB97M-V_log10_chance_per_collision": [-4.2, -3.3, -2.7, -2.3], "ωB97M-V_limited_at_300_°C_by": "the products' parting, so this is only a ceiling, and the need to line up can make the real rate far lower"}, "run_times": ["search over shapes, conformers and spins, with the learned potential OrbMol-v2, 4 runs (10 to 17 atoms): 22 to 32 s each on 4 vCPUs (AMD EPYC, Intel Xeon).", "ωB97X-D3(BJ) relaxations and vibrations, and single points in four functionals, in PySCF, 2 runs (14 to 17 atoms): 389 to 486 s each on 8 vCPUs (AMD EPYC).", "ωB97X-D3(BJ) relaxations and vibrations, and single points in four functionals, in PySCF, 2 runs (10 to 13 atoms): 243 to 320 s each on 4 vCPUs (AMD EPYC).", "search for a reaction's path, with the learned potential OrbMol-v2 (27 atoms): 1,167 s on 16 vCPUs (AMD EPYC).", "ωB97X-D3(BJ) single points along a path, in PySCF (27 atoms): 570 s on 16 vCPUs (AMD EPYC).", "ωB97X-D3(BJ) relaxation of a complex, its vibrations, and single points in four functionals, in PySCF (27 atoms): 5,114 s on 16 vCPUs (Intel Xeon).", "CCSD(T) in a triple-zeta basis, and MP2 in that and a quadruple-zeta one, in PySCF, 2 runs (14 to 17 atoms): 1,950 to 2,875 s each on 16 vCPUs (AMD EPYC).", "CCSD(T) in a triple-zeta basis, and MP2 in that and a quadruple-zeta one, in PySCF, 2 runs (10 to 13 atoms): 348 to 398 s each on 8 vCPUs (AMD EPYC)."]}